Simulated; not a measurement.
{"series": "Paramagnetic pairs with As on a site of Ge in rutile GeO₂, at the charge +1", "what_changes": "its partner (a small v is a vacancy)", "about": "These values are gathered from the members' own records, and the series may have further members that aren't given here. A pair of members is compared in the methods that have both. The methods disagree on it if two put it in opposite orders, each by more than any stated margin, and it's otherwise too close to tell if one is within that margin. Signs are counted likewise. A percentage is null where the mean size is within the margin. Agreement between methods doesn't show that they're right.", "quantities": [{"quantity": "the principal hyperfine coupling of ⁷³Ge, for the shell and along the axis where it's largest in HSE06, in MHz", "methods_and_checks": ["These are calculated by DFT in VASP, in HSE06, a dielectric-dependent PBE0, r²SCAN and PBEsol, all at HSE06's static structure, with no spin–orbit coupling. Even in the hybrids, a small isotropic part can be off by tens of per cent or more for that reason, as each record's tests on radicals show. Each cell has one k-point. For the same spin density a coupling goes as 1/S. Against measured couplings, HSE06's median error in size was 7% for nuclei other than transition-metal guests' own, which passed our check, and 39% for those, which missed it: d³ and d⁵ ions were too small, and the d⁷ and d⁸ ions of Co, Ni and Cu too large."], "members": [{"member": "As_Ge, S = 1/2", "note": "never the lowest charge", "HSE06": -22.4, "DD-PBE0": -22.4, "r²SCAN": -28.2, "PBEsol": -31.5}, {"member": "F_O, S = 1/2", "note": "never the lowest charge", "HSE06": -14.8, "DD-PBE0": -14.9, "r²SCAN": -18.7, "PBEsol": -23.1}, {"member": "H_i, S = 1/2", "note": "never the lowest charge", "HSE06": -16.1, "DD-PBE0": -16.0, "r²SCAN": -20.4, "PBEsol": -23.6}, {"member": "N_O, S = 1/2", "HSE06": 18.0, "DD-PBE0": 17.9, "r²SCAN": 17.4, "PBEsol": 16.1}], "agreement": {"margin": 1.0, "all methods": {"on_each_member's_sign": {"agree": 4, "disagree": 0}, "on_each_pair's_order": {"agree": 5, "disagree": 0, "too_close_to_tell": 1}}, "DD-PBE0 against HSE06": {"on_each_member's_sign": {"agree": 4, "disagree": 0}, "on_each_pair's_order": {"agree": 6, "disagree": 0}, "mean_difference": -0.025, "mean_absolute_difference_as_percent_of_the_mean_size": 0.4, "mean_absolute_difference_in_changes_between_members_as_percent_of_their_mean_size": 0.6}, "r²SCAN against HSE06": {"on_each_member's_sign": {"agree": 4, "disagree": 0}, "on_each_pair's_order": {"agree": 6, "disagree": 0}, "mean_difference": -3.65, "mean_absolute_difference_as_percent_of_the_mean_size": 20.5, "mean_absolute_difference_in_changes_between_members_as_percent_of_their_mean_size": 13.1}, "PBEsol against HSE06": {"on_each_member's_sign": {"agree": 4, "disagree": 0}, "on_each_pair's_order": {"agree": 5, "disagree": 0, "too_close_to_tell": 1}, "mean_difference": -6.7, "mean_absolute_difference_as_percent_of_the_mean_size": 37.6, "mean_absolute_difference_in_changes_between_members_as_percent_of_their_mean_size": 18.3}}}, {"quantity": "the principal hyperfine coupling of ¹⁷O, for the shell and along the axis where it's largest in HSE06, in MHz", "methods_and_checks": ["These are calculated by DFT in VASP, in HSE06, a dielectric-dependent PBE0, r²SCAN and PBEsol, all at HSE06's static structure, with no spin–orbit coupling. Even in the hybrids, a small isotropic part can be off by tens of per cent or more for that reason, as each record's tests on radicals show. Each cell has one k-point. For the same spin density a coupling goes as 1/S. Against measured couplings, HSE06's median error in size was 7% for nuclei other than transition-metal guests' own, which passed our check, and 39% for those, which missed it: d³ and d⁵ ions were too small, and the d⁷ and d⁸ ions of Co, Ni and Cu too large."], "members": [{"member": "As_Ge, S = 1/2", "note": "never the lowest charge", "HSE06": -151.0, "DD-PBE0": -151.0, "r²SCAN": -147.0, "PBEsol": -126.0}, {"member": "F_O, S = 1/2", "note": "never the lowest charge", "HSE06": -159.0, "DD-PBE0": -159.0, "r²SCAN": -160.0, "PBEsol": -142.0}, {"member": "H_i, S = 1/2", "note": "never the lowest charge", "HSE06": -153.0, "DD-PBE0": -154.0, "r²SCAN": -153.0, "PBEsol": -133.0}, {"member": "N_O, S = 1/2", "HSE06": -15.9, "DD-PBE0": -15.9, "r²SCAN": -17.9, "PBEsol": -16.7}], "agreement": {"margin": 1.0, "all methods": {"on_each_member's_sign": {"agree": 4, "disagree": 0}, "on_each_pair's_order": {"agree": 6, "disagree": 0}}, "DD-PBE0 against HSE06": {"on_each_member's_sign": {"agree": 4, "disagree": 0}, "on_each_pair's_order": {"agree": 6, "disagree": 0}, "mean_difference": -0.25, "mean_absolute_difference_as_percent_of_the_mean_size": 0.2, "mean_absolute_difference_in_changes_between_members_as_percent_of_their_mean_size": 0.7}, "r²SCAN against HSE06": {"on_each_member's_sign": {"agree": 4, "disagree": 0}, "on_each_pair's_order": {"agree": 6, "disagree": 0}, "mean_difference": 0.25, "mean_absolute_difference_as_percent_of_the_mean_size": 1.5, "mean_absolute_difference_in_changes_between_members_as_percent_of_their_mean_size": 4.4}, "PBEsol against HSE06": {"on_each_member's_sign": {"agree": 4, "disagree": 0}, "on_each_pair's_order": {"agree": 6, "disagree": 0}, "mean_difference": 15.3, "mean_absolute_difference_as_percent_of_the_mean_size": 13.1, "mean_absolute_difference_in_changes_between_members_as_percent_of_their_mean_size": 18.6}}}]}